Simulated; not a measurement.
{"series": "Adsorption of MeSH on bare oxides", "what_changes": "the oxide", "about": "These values are gathered from the members' own records, and the series may have further members that aren't given here. A pair of members is compared in the methods that have both. The methods disagree on it if two put it in opposite orders, each by more than any stated margin, and it's otherwise too close to tell if one is within that margin. Signs are counted likewise. A percentage is null where the mean size is within the margin. Agreement between methods doesn't show that they're right.", "quantities": [{"quantity": "adsorption energy, in eV", "methods_and_checks": ["Plane-wave PAW DFT, with one adsorbate in a periodic slab's cell. A learned potential proposed the poses, r²SCAN+rVV10 relaxed the best, and the other functionals took its lowest structure, which they relaxed again on metals and left as it was elsewhere, so another form may be lower in them. Each value is for the lowest structure found in which the adsorbate stays whole, counted from the clean slab and the free adsorbate, and is negative for binding. A member that reacted in every start, or in effect in its lowest structure, is missing. Reactions weren't searched for and no barrier was calculated, so a member with no remark on a lower product may be only metastable too. Members can also differ in their cell, as each one's coverage shows, and unlike surfaces in their slab's thickness and in how fully they're ended."], "members": [{"member": "bare α-Al₂O₃(0001)", "note": "0.7 per nm²; S bonded to the surface's Al at 2.40 Å; its class is unchecked against measurements", "r²SCAN+rVV10": -1.33, "rev-vdW-DF2": -1.21, "RPBE-D3": -1.23, "HSE06-D3": -1.43, "ωB97M-V": -1.28}, {"member": "bare anatase TiO₂(101)", "note": "0.9 per nm²; S bonded to the surface's Ti at 2.70 Å; its class is unchecked against measurements", "r²SCAN+rVV10": -0.96, "rev-vdW-DF2": -0.85, "RPBE-D3": -0.82, "HSE06-D3": -1.03, "ωB97M-V": -0.94}, {"member": "bare Cu₂O(111)", "note": "0.8 per nm²; S bonded to the surface's Cu at 2.16 Å; counted from another form of the clean slab, 0.12 eV below its first in r²SCAN+rVV10; its class is unchecked against measurements", "r²SCAN+rVV10": -1.56, "rev-vdW-DF2": -1.41, "RPBE-D3": -1.59, "HSE06-D3": -1.69, "ωB97M-V": -1.63}, {"member": "bare monoclinic ZrO₂(-111)", "note": "0.8 per nm²; S bonded to the surface's Zr at 2.81 Å, hydrogen-bonded; the search also met a lower product of a reaction, at -1.60 eV in r²SCAN+rVV10; its class is unchecked against measurements", "r²SCAN+rVV10": -1.05, "rev-vdW-DF2": -0.93, "RPBE-D3": -0.89, "HSE06-D3": -1.12, "ωB97M-V": -1.02}, {"member": "bare α-MoO₃(010)", "note": "0.8 per nm²; no bond to the surface; its class is unchecked against measurements; its own record has a doubt", "r²SCAN+rVV10": -0.34, "rev-vdW-DF2": -0.3, "RPBE-D3": -0.3, "HSE06-D3": -0.32}, {"member": "bare monoclinic HfO₂(-111)", "note": "0.8 per nm²; S bonded to the surface's Hf at 2.76 Å, hydrogen-bonded; the search also met a lower product of a reaction, at -1.65 eV in r²SCAN+rVV10; its class is unchecked against measurements", "r²SCAN+rVV10": -1.12, "rev-vdW-DF2": -0.99, "RPBE-D3": -0.94, "HSE06-D3": -1.17, "ωB97M-V": -1.09}, {"member": "bare monoclinic WO₃(001)", "note": "0.9 per nm²; S bonded to the surface's W at 2.80 Å; its class is unchecked against measurements", "r²SCAN+rVV10": -1.09, "rev-vdW-DF2": -0.93, "RPBE-D3": -0.87, "HSE06-D3": -1.08, "ωB97M-V": -1.02}], "agreement": {"margin": 0.05, "all methods": {"on_each_member's_sign": {"agree": 7, "disagree": 0}, "on_each_pair's_order": {"agree": 17, "disagree": 0, "too_close_to_tell": 4}}, "rev-vdW-DF2 against r²SCAN+rVV10": {"on_each_member's_sign": {"agree": 7, "disagree": 0}, "on_each_pair's_order": {"agree": 19, "disagree": 0, "too_close_to_tell": 2}, "mean_difference": 0.119, "mean_absolute_difference_as_percent_of_the_mean_size": 11.1, "mean_absolute_difference_in_changes_between_members_as_percent_of_their_mean_size": 10.1}, "RPBE-D3 against r²SCAN+rVV10": {"on_each_member's_sign": {"agree": 7, "disagree": 0}, "on_each_pair's_order": {"agree": 17, "disagree": 0, "too_close_to_tell": 4}, "mean_difference": 0.116, "mean_absolute_difference_as_percent_of_the_mean_size": 11.7, "mean_absolute_difference_in_changes_between_members_as_percent_of_their_mean_size": 24.4}, "HSE06-D3 against r²SCAN+rVV10": {"on_each_member's_sign": {"agree": 7, "disagree": 0}, "on_each_pair's_order": {"agree": 17, "disagree": 0, "too_close_to_tell": 4}, "mean_difference": -0.0557, "mean_absolute_difference_as_percent_of_the_mean_size": 6.0, "mean_absolute_difference_in_changes_between_members_as_percent_of_their_mean_size": 15.4}, "ωB97M-V against r²SCAN+rVV10": {"on_each_member's_sign": {"agree": 6, "disagree": 0}, "on_each_pair's_order": {"agree": 13, "disagree": 0, "too_close_to_tell": 2}, "mean_difference": 0.0217, "mean_absolute_difference_as_percent_of_the_mean_size": 3.8, "mean_absolute_difference_in_changes_between_members_as_percent_of_their_mean_size": 20.4}}}]}